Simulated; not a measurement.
{"series": "Paramagnetic pairs with La on a site of Hf in hafnon, HfSiO₄, at the charge -1", "what_changes": "its partner (a small v is a vacancy)", "about": "These values are gathered from the members' own records, and the series may have further members that aren't given here. A pair of members is compared in the methods that have both. The methods disagree on it if two put it in opposite orders, each by more than any stated margin, and it's otherwise too close to tell if one is within that margin. Signs are counted likewise. A percentage is null where the mean size is within the margin. Agreement between methods doesn't show that they're right.", "quantities": [{"quantity": "the principal hyperfine coupling of ¹⁷⁷Hf, for the shell and along the axis where it's largest in HSE06, in MHz", "methods_and_checks": ["These are calculated by DFT in VASP, in HSE06, a dielectric-dependent PBE0, r²SCAN and PBEsol, all at HSE06's static structure, with no spin–orbit coupling. Even in the hybrids, a small isotropic part can be off by tens of per cent or more for that reason, as each record's tests on radicals show. Each cell has one k-point. For the same spin density a coupling goes as 1/S. Against measured couplings, HSE06's median error in size was 7% for nuclei other than transition-metal guests' own, which passed our check, and 39% for those, which missed it: d³ and d⁵ ions were too small, and the d⁷ and d⁸ ions of Co, Ni and Cu too large."], "members": [{"member": "Al_Si, S = 1/2", "HSE06": -19.6, "DD-PBE0": -19.9, "r²SCAN": -18.4, "PBEsol": -14.6}, {"member": "B_Si, S = 1/2", "HSE06": -32.9, "DD-PBE0": -34.1, "r²SCAN": -26.2, "PBEsol": -19.0}, {"member": "F_O, S = 1/2", "note": "never the lowest charge", "HSE06": 15.6, "DD-PBE0": 15.8, "r²SCAN": 13.6, "PBEsol": 15.9}, {"member": "H_i, S = 1/2", "note": "never the lowest charge", "HSE06": 23.2, "DD-PBE0": 23.2, "r²SCAN": 23.8, "PBEsol": 26.3}, {"member": "La_Hf, S = 1/2", "HSE06": -2.93, "DD-PBE0": -2.36, "r²SCAN": -2.97, "PBEsol": -2.74}, {"member": "P_Si, S = 1/2", "note": "never the lowest charge", "HSE06": 7.74, "DD-PBE0": 7.66, "r²SCAN": 6.9, "PBEsol": 9.59}, {"member": "Y_Hf, S = 1/2", "HSE06": 6.54, "DD-PBE0": 7.2, "r²SCAN": 5.21, "PBEsol": 5.81}], "agreement": {"margin": 1.0, "all methods": {"on_each_member's_sign": {"agree": 7, "disagree": 0}, "on_each_pair's_order": {"agree": 20, "disagree": 0, "too_close_to_tell": 1}}, "DD-PBE0 against HSE06": {"on_each_member's_sign": {"agree": 7, "disagree": 0}, "on_each_pair's_order": {"agree": 20, "disagree": 0, "too_close_to_tell": 1}, "mean_difference": -0.0214, "mean_absolute_difference_as_percent_of_the_mean_size": 2.8, "mean_absolute_difference_in_changes_between_members_as_percent_of_their_mean_size": 3.0}, "r²SCAN against HSE06": {"on_each_member's_sign": {"agree": 7, "disagree": 0}, "on_each_pair's_order": {"agree": 21, "disagree": 0}, "mean_difference": 0.613, "mean_absolute_difference_as_percent_of_the_mean_size": 11.7, "mean_absolute_difference_in_changes_between_members_as_percent_of_their_mean_size": 13.1}, "PBEsol against HSE06": {"on_each_member's_sign": {"agree": 7, "disagree": 0}, "on_each_pair's_order": {"agree": 21, "disagree": 0}, "mean_difference": 3.37, "mean_absolute_difference_as_percent_of_the_mean_size": 23.1, "mean_absolute_difference_in_changes_between_members_as_percent_of_their_mean_size": 22.6}}}, {"quantity": "the principal hyperfine coupling of ¹⁷O, for the shell and along the axis where it's largest in HSE06, in MHz", "methods_and_checks": ["These are calculated by DFT in VASP, in HSE06, a dielectric-dependent PBE0, r²SCAN and PBEsol, all at HSE06's static structure, with no spin–orbit coupling. Even in the hybrids, a small isotropic part can be off by tens of per cent or more for that reason, as each record's tests on radicals show. Each cell has one k-point. For the same spin density a coupling goes as 1/S. Against measured couplings, HSE06's median error in size was 7% for nuclei other than transition-metal guests' own, which passed our check, and 39% for those, which missed it: d³ and d⁵ ions were too small, and the d⁷ and d⁸ ions of Co, Ni and Cu too large."], "members": [{"member": "Al_Si, S = 1/2", "HSE06": -265.0, "DD-PBE0": -270.0, "r²SCAN": -280.0, "PBEsol": -188.0}, {"member": "B_Si, S = 1/2", "HSE06": -240.0, "DD-PBE0": -242.0, "r²SCAN": -258.0, "PBEsol": -195.0}, {"member": "F_O, S = 1/2", "note": "never the lowest charge", "HSE06": -116.0, "DD-PBE0": -116.0, "r²SCAN": -116.0, "PBEsol": -111.0}, {"member": "H_i, S = 1/2", "note": "never the lowest charge", "HSE06": -112.0, "DD-PBE0": -113.0, "r²SCAN": -120.0, "PBEsol": -101.0}, {"member": "La_Hf, S = 1/2", "HSE06": -106.0, "DD-PBE0": -111.0, "r²SCAN": -93.6, "PBEsol": -66.8}, {"member": "P_Si, S = 1/2", "note": "never the lowest charge", "HSE06": -189.0, "DD-PBE0": -191.0, "r²SCAN": -193.0, "PBEsol": -172.0}, {"member": "Y_Hf, S = 1/2", "HSE06": -170.0, "DD-PBE0": -175.0, "r²SCAN": -151.0, "PBEsol": -105.0}], "agreement": {"margin": 1.0, "all methods": {"on_each_member's_sign": {"agree": 7, "disagree": 0}, "on_each_pair's_order": {"agree": 18, "disagree": 3}}, "DD-PBE0 against HSE06": {"on_each_member's_sign": {"agree": 7, "disagree": 0}, "on_each_pair's_order": {"agree": 21, "disagree": 0}, "mean_difference": -2.86, "mean_absolute_difference_as_percent_of_the_mean_size": 1.7, "mean_absolute_difference_in_changes_between_members_as_percent_of_their_mean_size": 3.2}, "r²SCAN against HSE06": {"on_each_member's_sign": {"agree": 7, "disagree": 0}, "on_each_pair's_order": {"agree": 20, "disagree": 1}, "mean_difference": -1.94, "mean_absolute_difference_as_percent_of_the_mean_size": 6.4, "mean_absolute_difference_in_changes_between_members_as_percent_of_their_mean_size": 21.6}, "PBEsol against HSE06": {"on_each_member's_sign": {"agree": 7, "disagree": 0}, "on_each_pair's_order": {"agree": 19, "disagree": 2}, "mean_difference": 37.0, "mean_absolute_difference_as_percent_of_the_mean_size": 21.6, "mean_absolute_difference_in_changes_between_members_as_percent_of_their_mean_size": 43.7}}}, {"quantity": "the principal hyperfine coupling of ²⁹Si, for the shell and along the axis where it's largest in HSE06, in MHz", "methods_and_checks": ["These are calculated by DFT in VASP, in HSE06, a dielectric-dependent PBE0, r²SCAN and PBEsol, all at HSE06's static structure, with no spin–orbit coupling. Even in the hybrids, a small isotropic part can be off by tens of per cent or more for that reason, as each record's tests on radicals show. Each cell has one k-point. For the same spin density a coupling goes as 1/S. Against measured couplings, HSE06's median error in size was 7% for nuclei other than transition-metal guests' own, which passed our check, and 39% for those, which missed it: d³ and d⁵ ions were too small, and the d⁷ and d⁸ ions of Co, Ni and Cu too large."], "members": [{"member": "Al_Si, S = 1/2", "HSE06": 6.98, "DD-PBE0": 6.85, "r²SCAN": 7.9, "PBEsol": 7.31}, {"member": "B_Si, S = 1/2", "HSE06": 1.66, "DD-PBE0": 1.62, "r²SCAN": 2.04, "PBEsol": 2.18}, {"member": "F_O, S = 1/2", "note": "never the lowest charge", "HSE06": -699.0, "DD-PBE0": -701.0, "r²SCAN": -701.0, "PBEsol": -666.0}, {"member": "H_i, S = 1/2", "note": "never the lowest charge", "HSE06": 31.2, "DD-PBE0": 31.8, "r²SCAN": 30.1, "PBEsol": 21.5}, {"member": "La_Hf, S = 1/2", "HSE06": 15.5, "DD-PBE0": 16.2, "r²SCAN": 13.3, "PBEsol": 10.2}, {"member": "P_Si, S = 1/2", "note": "never the lowest charge", "HSE06": 3.04, "DD-PBE0": 3.15, "r²SCAN": 2.02, "PBEsol": 2.04}, {"member": "Y_Hf, S = 1/2", "HSE06": 30.5, "DD-PBE0": 31.7, "r²SCAN": 24.6, "PBEsol": 19.7}], "agreement": {"margin": 1.0, "all methods": {"on_each_member's_sign": {"agree": 7, "disagree": 0}, "on_each_pair's_order": {"agree": 19, "disagree": 0, "too_close_to_tell": 2}}, "DD-PBE0 against HSE06": {"on_each_member's_sign": {"agree": 7, "disagree": 0}, "on_each_pair's_order": {"agree": 20, "disagree": 0, "too_close_to_tell": 1}, "mean_difference": 0.0629, "mean_absolute_difference_as_percent_of_the_mean_size": 0.6, "mean_absolute_difference_in_changes_between_members_as_percent_of_their_mean_size": 0.5}, "r²SCAN against HSE06": {"on_each_member's_sign": {"agree": 7, "disagree": 0}, "on_each_pair's_order": {"agree": 19, "disagree": 0, "too_close_to_tell": 2}, "mean_difference": -1.56, "mean_absolute_difference_as_percent_of_the_mean_size": 1.7, "mean_absolute_difference_in_changes_between_members_as_percent_of_their_mean_size": 1.2}, "PBEsol against HSE06": {"on_each_member's_sign": {"agree": 7, "disagree": 0}, "on_each_pair's_order": {"agree": 19, "disagree": 0, "too_close_to_tell": 2}, "mean_difference": 1.01, "mean_absolute_difference_as_percent_of_the_mean_size": 7.7, "mean_absolute_difference_in_changes_between_members_as_percent_of_their_mean_size": 7.0}}}]}